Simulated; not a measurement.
{"series": "Thermal ALD on η₂-CuAl(001) with Al(CH3)3", "what_changes": "the metal's precursor", "about": "These values are gathered from the members' own records, and the series may have further members that aren't given here. A pair of members is compared in the methods that have both. The methods disagree on it if two put it in opposite orders, each by more than any stated margin, and it's otherwise too close to tell if one is within that margin. Signs are counted likewise. A percentage is null where the mean size is within the margin. Agreement between methods doesn't show that they're right.", "quantities": [{"quantity": "the lowest temperature at which the precursor by itself goes on depositing its metal, or a carbide, nitride, oxide or phosphide of it, in K", "methods_and_checks": ["Our own mean-field simulations of thermal ALD on one face of the film, every 25 °C from 50 to 650 °C, with rate constants from plane-wave DFT: rev-vdW-DF2's structures and vibrations, and each functional's single points. Doses are 10 Pa of the precursor for 2 s and 100 Pa of each co-reactant for 10 s. optB88-vdW is close kin to rev-vdW-DF2, and RPBE has no dispersion, which can give a molecule a false barrier to landing. The model has only the film's own surface and buries free carbon only where a quantity says so, so it can miss the decomposition that ends a real window. It assumes that by-products never return, so that an uphill cycle can run, that a dose of Si or B limits itself, and that just one layer of a compound film can react in a cycle, and mixes freely. It also assumes that H and a co-reactant's own species don't crowd the precursor's, though in DFT's layers they do. Many windows rest on that, so a note gives rev-vdW-DF2's value with shared crowding where it differs. Each cycle has its own list of steps, whose choice can change a carbon-bearing precursor's growth hundreds of times, and decide whether there is any. A full layer can jam, since a step's products need their whole size in it, which can give a false lack of growth. Growth can be very sensitive to those sizes: making one residue 7% smaller cut one cycle's a hundredfold, and giving fragments that differ only in H their own sizes, in place of one, moved some onsets by over 200 K, in several functionals alike. Growth counts as the film's where it's near its composition, the precursor doesn't go on depositing with its residues, and no one foreign solid stays favoured, with over one atom a nm² of its foreign elements on the face, through all the doses (in unlimited growth, the precursor's) of the last cycle, or of most of the last ones where they swing. One usually is after some dose, so a real film may be impure. Growth doesn't count as self-limited where a longer dose of the precursor, or of a co-reactant with Al or Zn, was found to raise the deposit steeply, to several layers. All four functionals put every checked deposition from a halide, a carbonyl or RuO4 too far uphill, by about half of its enthalpy's mean size, so a lack of growth, or etching, may be false even where they agree. This model missed our pass mark against published processes (70% of each outcome right, and temperatures within 50 K, better than guessing their median and 75% in order). So did an earlier version, whose cases guided its changes. It ran at its own doses, on flat faces, and is fitted to no case, but wasn't built blind to any. Growth counted, self-limited or not, at any temperature that the paper tried, unless one foreign solid stayed favoured. The figures are rev-vdW-DF2's. Its new cases are too few for a pass. Of 6 processes that grew the metal, it grew it in 3, but all of those are just old cases with one more dose. In 6 that grew an oxide or a nitride, it grew no metal, but nothing else either. For 7 precursors, its temperatures of decomposition were a mean 219 K from the published ones (42% of the absolute temperature; +162 K with its sign), or 120 K (23%; +40 K) if their carbon can become graphite, against 85 K for guessing their median. Many of the published ones are only upper bounds, and one is disputed. On the old cases, which are no test of the changes, it grew the metal in 19 of the 24 that did (RPBE in 4, and rev-vdW-DF2 in 2 if every adsorbate crowds every other), and wrongly in 3 of the 11 that didn't. It was off by 78 K (16%; +58 K) in 18 lowest reported temperatures of growth, against 47 K for guessing, and by 267 K (50%; +255 K) in 8 of decomposition, or 126 K (24%; +37 K) with graphite, against 86 K. Temperatures outside 50 to 650 °C count as those ends, and without graphite 9 of the 15 precursors didn't decompose below 650 °C. Most of the processes that grew the metal burn the ligands of Ru, Rh or Ir, and none confirms the model's growth from a chloride, or of a silicide or an aluminide. The model also missed our pass mark on published processes for Co, Cu, Ni, Pt, W and four nitrides, with no silicide or aluminide among them. They were listed beforehand, but the model was then changed after runs on closely related cycles, and a few weren't calculated. In rev-vdW-DF2 it grew the metal in 13 of 15 that did (7 if every adsorbate crowds every other, and 4 in RPBE), though two of those were only a Cu precursor's own decomposition. The count stayed at 13 until more of nitrogen's steps were added, which made it 14, but that came after these results had been seen, so the gain is no test. It grew the metal in just 2 of 12 more that had been set aside as poorer tests. It grew a conducting nitride in 2 of 10 that did, and only from 450 °C. Of 28 that gave an oxide, another nitride or nothing, it wrongly grew the conductor in 11 (4 with that crowding), and nothing in 14. With O₂ or O₃ as the only co-reactant, all 12 processes of Co, Cu, Ni and W really gave oxides, but it gave the metal in 7. It was off by a mean 122 K (23% of the absolute temperature; +89 K with its sign) in 11 lowest reported temperatures of growth, most of all on the nitrides, against 79 K for guessing their median. In 11 temperatures of decomposition, many only bounds and none on Cu or Ni, it was off by 264 K (51%; +264 K), or 135 K (26%; +84 K) with graphite, against 66 K. Those figures count as 650 °C the 2 that didn't grow below that, and the 7 that didn't decompose (1 with graphite)."], "members": [{"member": "Cu(P(CH3)3)(acac)", "note": "No temperature can be given in rev-vdW-DF2, r²SCAN+rVV10 and optB88-vdW. Any metal from the precursor by itself grows at this compound face's rates, though it would soon cover the face, so such growth may be false. The precursor's carbon has no sink in the model's main runs, so any that stays shuts the face, and limits the growth by assumption. A lack of deposition by the precursor alone, or a window's upper end, is therefore no sign that it's stable. In the other limit, if its carbon can also become graphite with no barrier, which may be too easy, the precursor alone still stops up to 650 °C in rev-vdW-DF2. Other residues, or fragments that don't reach bare C, can still shut the face, so that is no sign of stability either. Near or below the simulated amounts of O*, DFT's layers rebuild the face or react, so their saturation is unsure, and a real face may go on reacting.", "RPBE": 898.0}, {"member": "Cu(P(CH3)3)Cp", "note": "No temperature can be given in rev-vdW-DF2, r²SCAN+rVV10, optB88-vdW and RPBE. As the precursor lands, a ligand already lets go of much of its hold on the metal, so its binding includes that, and its first barriers aren't those of the whole molecule. Whether a search finds such a form is partly chance, and can make similar precursors' binding differ by over 2 eV. The precursor's carbon has no sink in the model's main runs, so any that stays shuts the face, and limits the growth by assumption. A lack of deposition by the precursor alone, or a window's upper end, is therefore no sign that it's stable. In the other limit, if its carbon can also become graphite with no barrier, which may be too easy, the precursor alone first goes on depositing at 475 °C in rev-vdW-DF2. Only bare C atoms and chains become graphite, so any other fragments can jam the face, and delay that by over 100 K. Near or below the simulated amounts of CH3*, DFT's layers rebuild the face or react, so their saturation is unsure, and a real face may go on reacting."}, {"member": "Cu(acac)2", "note": "No temperature can be given in rev-vdW-DF2, r²SCAN+rVV10 and optB88-vdW. Any metal from the precursor by itself grows at this compound face's rates, though it would soon cover the face, so such growth may be false. As the precursor lands, a ligand already lets go of much of its hold on the metal, so its binding includes that, and its first barriers aren't those of the whole molecule. Whether a search finds such a form is partly chance, and can make similar precursors' binding differ by over 2 eV. The precursor's carbon has no sink in the model's main runs, so any that stays shuts the face, and limits the growth by assumption. A lack of deposition by the precursor alone, or a window's upper end, is therefore no sign that it's stable. In the other limit, if its carbon can also become graphite with no barrier, which may be too easy, the precursor alone still stops up to 650 °C in rev-vdW-DF2. Other residues, or fragments that don't reach bare C, can still shut the face, so that is no sign of stability either. Near or below the simulated amounts of O*, DFT's layers rebuild the face or react, so their saturation is unsure, and a real face may go on reacting.", "RPBE": 923.0}, {"member": "Cu(dmap)2", "note": "With shared crowding, 548 K. Any metal from the precursor by itself grows at this compound face's rates, though it would soon cover the face, so such growth may be false. As the precursor lands, a ligand already lets go of much of its hold on the metal, so its binding includes that, and its first barriers aren't those of the whole molecule. Whether a search finds such a form is partly chance, and can make similar precursors' binding differ by over 2 eV. The precursor's carbon has no sink in the model's main runs, so any that stays shuts the face, and limits the growth by assumption. A lack of deposition by the precursor alone, or a window's upper end, is therefore no sign that it's stable. In the other limit, if its carbon can also become graphite with no barrier, which may be too easy, the precursor alone first goes on depositing at 175 °C in rev-vdW-DF2. Only bare C atoms and chains become graphite, so any other fragments can jam the face, and delay that by over 100 K. Near or below the simulated amounts of O*, DFT's layers rebuild the face or react, so their saturation is unsure, and a real face may go on reacting.", "rev-vdW-DF2": 448.0, "r²SCAN+rVV10": 473.0, "optB88-vdW": 473.0, "RPBE": 473.0}, {"member": "Cu(hfac)(cod)", "note": "No temperature can be given in rev-vdW-DF2, r²SCAN+rVV10, optB88-vdW and RPBE. As the precursor lands, a ligand already lets go of much of its hold on the metal, so its binding includes that, and its first barriers aren't those of the whole molecule. Whether a search finds such a form is partly chance, and can make similar precursors' binding differ by over 2 eV. The precursor's carbon has no sink in the model's main runs, so any that stays shuts the face, and limits the growth by assumption. A lack of deposition by the precursor alone, or a window's upper end, is therefore no sign that it's stable. In the other limit, if its carbon can also become graphite with no barrier, which may be too easy, the precursor alone still stops up to 650 °C in rev-vdW-DF2. Other residues, or fragments that don't reach bare C, can still shut the face, so that is no sign of stability either. Near or below the simulated amounts of F*, DFT's layers rebuild the face or react, so their saturation is unsure, and a real face may go on reacting."}, {"member": "Cu(hfac)(vtms)", "note": "No temperature can be given in rev-vdW-DF2, r²SCAN+rVV10, optB88-vdW and RPBE. As the precursor lands, a ligand already lets go of much of its hold on the metal, so its binding includes that, and its first barriers aren't those of the whole molecule. Whether a search finds such a form is partly chance, and can make similar precursors' binding differ by over 2 eV. The precursor's carbon has no sink in the model's main runs, so any that stays shuts the face, and limits the growth by assumption. A lack of deposition by the precursor alone, or a window's upper end, is therefore no sign that it's stable. In the other limit, if its carbon can also become graphite with no barrier, which may be too easy, the precursor alone still stops up to 650 °C in rev-vdW-DF2. Other residues, or fragments that don't reach bare C, can still shut the face, so that is no sign of stability either. Near or below the simulated amounts of F*, DFT's layers rebuild the face or react, so their saturation is unsure, and a real face may go on reacting."}, {"member": "Cu(hfac)2", "note": "No temperature can be given in rev-vdW-DF2, r²SCAN+rVV10, optB88-vdW and RPBE. As the precursor lands, a ligand already lets go of much of its hold on the metal, so its binding includes that, and its first barriers aren't those of the whole molecule. Whether a search finds such a form is partly chance, and can make similar precursors' binding differ by over 2 eV. The precursor's carbon has no sink in the model's main runs, so any that stays shuts the face, and limits the growth by assumption. A lack of deposition by the precursor alone, or a window's upper end, is therefore no sign that it's stable. In the other limit, if its carbon can also become graphite with no barrier, which may be too easy, the precursor alone still stops up to 650 °C in rev-vdW-DF2. Other residues, or fragments that don't reach bare C, can still shut the face, so that is no sign of stability either. Near or below the simulated amounts of F*, DFT's layers rebuild the face or react, so their saturation is unsure, and a real face may go on reacting."}, {"member": "[Cu(Me-amd)]2", "note": "Any metal from the precursor by itself grows at this compound face's rates, though it would soon cover the face, so such growth may be false. As the precursor lands, a ligand already lets go of much of its hold on the metal, so its binding includes that, and its first barriers aren't those of the whole molecule. Whether a search finds such a form is partly chance, and can make similar precursors' binding differ by over 2 eV. The precursor's carbon has no sink in the model's main runs, so any that stays shuts the face, and limits the growth by assumption. A lack of deposition by the precursor alone, or a window's upper end, is therefore no sign that it's stable. In the other limit, if its carbon can also become graphite with no barrier, which may be too easy, the precursor alone first goes on depositing at 225 °C in rev-vdW-DF2. Only bare C atoms and chains become graphite, so any other fragments can jam the face, and delay that by over 100 K. Near or below the simulated amounts of CH3*, DFT's layers rebuild the face or react, so their saturation is unsure, and a real face may go on reacting.", "rev-vdW-DF2": 498.0, "r²SCAN+rVV10": 548.0, "optB88-vdW": 498.0, "RPBE": 523.0}, {"member": "[Cu(iPr-amd)]2", "note": "Any metal from the precursor by itself grows at this compound face's rates, though it would soon cover the face, so such growth may be false. As the precursor lands, a ligand already lets go of much of its hold on the metal, so its binding includes that, and its first barriers aren't those of the whole molecule. Whether a search finds such a form is partly chance, and can make similar precursors' binding differ by over 2 eV. The precursor's carbon has no sink in the model's main runs, so any that stays shuts the face, and limits the growth by assumption. A lack of deposition by the precursor alone, or a window's upper end, is therefore no sign that it's stable. In the other limit, if its carbon can also become graphite with no barrier, which may be too easy, the precursor alone first goes on depositing at 525 °C in rev-vdW-DF2. Only bare C atoms and chains become graphite, so any other fragments can jam the face, and delay that by over 100 K. Near or below the simulated amounts of CH3*, DFT's layers rebuild the face or react, so their saturation is unsure, and a real face may go on reacting.", "rev-vdW-DF2": 823.0, "r²SCAN+rVV10": 823.0, "optB88-vdW": 848.0, "RPBE": 723.0}, {"member": "[CuCl]3", "note": "None up to 923 K in RPBE. For this halide the functionals may err downhill. rev-vdW-DF2's enthalpy of 1/4 [CuCl]4(g) → Cu(s) + 1/2 Cl2(g) at 25 °C is 0.72 eV, 28% under ωB97M-V's 1.00 (which uses the metal's measured sublimation), and optB88-vdW's is near it. So their growth, above all by the precursor alone, may be false or begin too cold. Any metal from the precursor by itself grows at this compound face's rates, though it would soon cover the face, so such growth may be false. In rev-vdW-DF2 CuCl's dose is over 10,000 times its vapour pressure at 50 °C, so it would probably just condense there. The model doesn't let it, so any growth there may be false. Near or below the simulated amounts of Cl*, DFT's layers rebuild the face or react, so their saturation is unsure, and a real face may go on reacting.", "rev-vdW-DF2": 748.0, "r²SCAN+rVV10": 798.0, "optB88-vdW": 798.0}, {"member": "[CuI]3", "note": "For this halide the functionals may err downhill. rev-vdW-DF2's enthalpy of 1/4 [CuI]4(g) → Cu(s) + 1/2 I2(g) at 25 °C is 0.16 eV, 62% under ωB97M-V's 0.42 (which uses the metal's measured sublimation), and optB88-vdW's is near it. So their growth, above all by the precursor alone, may be false or begin too cold. Any metal from the precursor by itself grows at this compound face's rates, though it would soon cover the face, so such growth may be false. In rev-vdW-DF2 CuI's dose is over 10,000 times its vapour pressure at 50 to 175 °C, so it would probably just condense there. The model doesn't let it, so any growth there may be false.", "rev-vdW-DF2": 348.0, "r²SCAN+rVV10": 398.0, "optB88-vdW": 373.0, "RPBE": 498.0}], "agreement": {"margin": 25.0, "all methods but RPBE": {"on_each_member's_sign": {"agree": 5, "disagree": 0}, "on_each_pair's_order": {"agree": 8, "disagree": 0, "too_close_to_tell": 2}}, "all methods": {"on_each_member's_sign": {"agree": 5, "disagree": 0}, "on_each_pair's_order": {"agree": 6, "disagree": 0, "too_close_to_tell": 4}}, "r²SCAN+rVV10 against rev-vdW-DF2": {"on_each_member's_sign": {"agree": 5, "disagree": 0}, "on_each_pair's_order": {"agree": 9, "disagree": 0, "too_close_to_tell": 1}, "mean_difference": 35.0, "mean_absolute_difference_as_percent_of_the_mean_size": 6.1, "mean_absolute_difference_in_changes_between_members_as_percent_of_their_mean_size": 10.0}, "optB88-vdW against rev-vdW-DF2": {"on_each_member's_sign": {"agree": 5, "disagree": 0}, "on_each_pair's_order": {"agree": 9, "disagree": 0, "too_close_to_tell": 1}, "mean_difference": 25.0, "mean_absolute_difference_as_percent_of_the_mean_size": 4.4, "mean_absolute_difference_in_changes_between_members_as_percent_of_their_mean_size": 8.0}, "RPBE against rev-vdW-DF2": {"on_each_member's_sign": {"agree": 4, "disagree": 0}, "on_each_pair's_order": {"agree": 4, "disagree": 0, "too_close_to_tell": 2}, "mean_difference": 25.0, "mean_absolute_difference_as_percent_of_the_mean_size": 14.2, "mean_absolute_difference_in_changes_between_members_as_percent_of_their_mean_size": 50.8}}}, {"quantity": "the lowest temperature at which one dose of the precursor by itself leaves a C atom a nm² in broken ligands, in K", "methods_and_checks": ["Our own mean-field simulations of thermal ALD on one face of the film, every 25 °C from 50 to 650 °C, with rate constants from plane-wave DFT: rev-vdW-DF2's structures and vibrations, and each functional's single points. Doses are 10 Pa of the precursor for 2 s and 100 Pa of each co-reactant for 10 s. optB88-vdW is close kin to rev-vdW-DF2, and RPBE has no dispersion, which can give a molecule a false barrier to landing. The model has only the film's own surface and buries free carbon only where a quantity says so, so it can miss the decomposition that ends a real window. It assumes that by-products never return, so that an uphill cycle can run, that a dose of Si or B limits itself, and that just one layer of a compound film can react in a cycle, and mixes freely. It also assumes that H and a co-reactant's own species don't crowd the precursor's, though in DFT's layers they do. Many windows rest on that, so a note gives rev-vdW-DF2's value with shared crowding where it differs. Each cycle has its own list of steps, whose choice can change a carbon-bearing precursor's growth hundreds of times, and decide whether there is any. A full layer can jam, since a step's products need their whole size in it, which can give a false lack of growth. Growth can be very sensitive to those sizes: making one residue 7% smaller cut one cycle's a hundredfold, and giving fragments that differ only in H their own sizes, in place of one, moved some onsets by over 200 K, in several functionals alike. Growth counts as the film's where it's near its composition, the precursor doesn't go on depositing with its residues, and no one foreign solid stays favoured, with over one atom a nm² of its foreign elements on the face, through all the doses (in unlimited growth, the precursor's) of the last cycle, or of most of the last ones where they swing. One usually is after some dose, so a real film may be impure. Growth doesn't count as self-limited where a longer dose of the precursor, or of a co-reactant with Al or Zn, was found to raise the deposit steeply, to several layers. All four functionals put every checked deposition from a halide, a carbonyl or RuO4 too far uphill, by about half of its enthalpy's mean size, so a lack of growth, or etching, may be false even where they agree. This model missed our pass mark against published processes (70% of each outcome right, and temperatures within 50 K, better than guessing their median and 75% in order). So did an earlier version, whose cases guided its changes. It ran at its own doses, on flat faces, and is fitted to no case, but wasn't built blind to any. Growth counted, self-limited or not, at any temperature that the paper tried, unless one foreign solid stayed favoured. The figures are rev-vdW-DF2's. Its new cases are too few for a pass. Of 6 processes that grew the metal, it grew it in 3, but all of those are just old cases with one more dose. In 6 that grew an oxide or a nitride, it grew no metal, but nothing else either. For 7 precursors, its temperatures of decomposition were a mean 219 K from the published ones (42% of the absolute temperature; +162 K with its sign), or 120 K (23%; +40 K) if their carbon can become graphite, against 85 K for guessing their median. Many of the published ones are only upper bounds, and one is disputed. On the old cases, which are no test of the changes, it grew the metal in 19 of the 24 that did (RPBE in 4, and rev-vdW-DF2 in 2 if every adsorbate crowds every other), and wrongly in 3 of the 11 that didn't. It was off by 78 K (16%; +58 K) in 18 lowest reported temperatures of growth, against 47 K for guessing, and by 267 K (50%; +255 K) in 8 of decomposition, or 126 K (24%; +37 K) with graphite, against 86 K. Temperatures outside 50 to 650 °C count as those ends, and without graphite 9 of the 15 precursors didn't decompose below 650 °C. Most of the processes that grew the metal burn the ligands of Ru, Rh or Ir, and none confirms the model's growth from a chloride, or of a silicide or an aluminide. The model also missed our pass mark on published processes for Co, Cu, Ni, Pt, W and four nitrides, with no silicide or aluminide among them. They were listed beforehand, but the model was then changed after runs on closely related cycles, and a few weren't calculated. In rev-vdW-DF2 it grew the metal in 13 of 15 that did (7 if every adsorbate crowds every other, and 4 in RPBE), though two of those were only a Cu precursor's own decomposition. The count stayed at 13 until more of nitrogen's steps were added, which made it 14, but that came after these results had been seen, so the gain is no test. It grew the metal in just 2 of 12 more that had been set aside as poorer tests. It grew a conducting nitride in 2 of 10 that did, and only from 450 °C. Of 28 that gave an oxide, another nitride or nothing, it wrongly grew the conductor in 11 (4 with that crowding), and nothing in 14. With O₂ or O₃ as the only co-reactant, all 12 processes of Co, Cu, Ni and W really gave oxides, but it gave the metal in 7. It was off by a mean 122 K (23% of the absolute temperature; +89 K with its sign) in 11 lowest reported temperatures of growth, most of all on the nitrides, against 79 K for guessing their median. In 11 temperatures of decomposition, many only bounds and none on Cu or Ni, it was off by 264 K (51%; +264 K), or 135 K (26%; +84 K) with graphite, against 66 K. Those figures count as 650 °C the 2 that didn't grow below that, and the 7 that didn't decompose (1 with graphite)."], "members": [{"member": "Cu(P(CH3)3)(acac)", "note": "Perhaps lower in rev-vdW-DF2, r²SCAN+rVV10, optB88-vdW and RPBE. Any metal from the precursor by itself grows at this compound face's rates, though it would soon cover the face, so such growth may be false. The precursor's carbon has no sink in the model's main runs, so any that stays shuts the face, and limits the growth by assumption. A lack of deposition by the precursor alone, or a window's upper end, is therefore no sign that it's stable. In the other limit, if its carbon can also become graphite with no barrier, which may be too easy, the precursor alone still stops up to 650 °C in rev-vdW-DF2. Other residues, or fragments that don't reach bare C, can still shut the face, so that is no sign of stability either. Near or below the simulated amounts of O*, DFT's layers rebuild the face or react, so their saturation is unsure, and a real face may go on reacting.", "rev-vdW-DF2": 323.0, "r²SCAN+rVV10": 323.0, "optB88-vdW": 323.0, "RPBE": 323.0}, {"member": "Cu(P(CH3)3)Cp", "note": "With shared crowding, 498 K. As the precursor lands, a ligand already lets go of much of its hold on the metal, so its binding includes that, and its first barriers aren't those of the whole molecule. Whether a search finds such a form is partly chance, and can make similar precursors' binding differ by over 2 eV. The precursor's carbon has no sink in the model's main runs, so any that stays shuts the face, and limits the growth by assumption. A lack of deposition by the precursor alone, or a window's upper end, is therefore no sign that it's stable. In the other limit, if its carbon can also become graphite with no barrier, which may be too easy, the precursor alone first goes on depositing at 475 °C in rev-vdW-DF2. Only bare C atoms and chains become graphite, so any other fragments can jam the face, and delay that by over 100 K. Near or below the simulated amounts of CH3*, DFT's layers rebuild the face or react, so their saturation is unsure, and a real face may go on reacting.", "rev-vdW-DF2": 448.0, "r²SCAN+rVV10": 473.0, "optB88-vdW": 448.0, "RPBE": 448.0}, {"member": "Cu(acac)2", "note": "Perhaps lower in rev-vdW-DF2, r²SCAN+rVV10, optB88-vdW and RPBE. Any metal from the precursor by itself grows at this compound face's rates, though it would soon cover the face, so such growth may be false. As the precursor lands, a ligand already lets go of much of its hold on the metal, so its binding includes that, and its first barriers aren't those of the whole molecule. Whether a search finds such a form is partly chance, and can make similar precursors' binding differ by over 2 eV. The precursor's carbon has no sink in the model's main runs, so any that stays shuts the face, and limits the growth by assumption. A lack of deposition by the precursor alone, or a window's upper end, is therefore no sign that it's stable. In the other limit, if its carbon can also become graphite with no barrier, which may be too easy, the precursor alone still stops up to 650 °C in rev-vdW-DF2. Other residues, or fragments that don't reach bare C, can still shut the face, so that is no sign of stability either. Near or below the simulated amounts of O*, DFT's layers rebuild the face or react, so their saturation is unsure, and a real face may go on reacting.", "rev-vdW-DF2": 323.0, "r²SCAN+rVV10": 323.0, "optB88-vdW": 323.0, "RPBE": 323.0}, {"member": "Cu(dmap)2", "note": "None up to 923 K in RPBE. With shared crowding, 573 K. Any metal from the precursor by itself grows at this compound face's rates, though it would soon cover the face, so such growth may be false. As the precursor lands, a ligand already lets go of much of its hold on the metal, so its binding includes that, and its first barriers aren't those of the whole molecule. Whether a search finds such a form is partly chance, and can make similar precursors' binding differ by over 2 eV. The precursor's carbon has no sink in the model's main runs, so any that stays shuts the face, and limits the growth by assumption. A lack of deposition by the precursor alone, or a window's upper end, is therefore no sign that it's stable. In the other limit, if its carbon can also become graphite with no barrier, which may be too easy, the precursor alone first goes on depositing at 175 °C in rev-vdW-DF2. Only bare C atoms and chains become graphite, so any other fragments can jam the face, and delay that by over 100 K. Near or below the simulated amounts of O*, DFT's layers rebuild the face or react, so their saturation is unsure, and a real face may go on reacting.", "rev-vdW-DF2": 523.0, "r²SCAN+rVV10": 523.0, "optB88-vdW": 523.0}, {"member": "Cu(hfac)(cod)", "note": "Perhaps lower in rev-vdW-DF2, r²SCAN+rVV10, optB88-vdW and RPBE. As the precursor lands, a ligand already lets go of much of its hold on the metal, so its binding includes that, and its first barriers aren't those of the whole molecule. Whether a search finds such a form is partly chance, and can make similar precursors' binding differ by over 2 eV. The precursor's carbon has no sink in the model's main runs, so any that stays shuts the face, and limits the growth by assumption. A lack of deposition by the precursor alone, or a window's upper end, is therefore no sign that it's stable. In the other limit, if its carbon can also become graphite with no barrier, which may be too easy, the precursor alone still stops up to 650 °C in rev-vdW-DF2. Other residues, or fragments that don't reach bare C, can still shut the face, so that is no sign of stability either. Near or below the simulated amounts of F*, DFT's layers rebuild the face or react, so their saturation is unsure, and a real face may go on reacting.", "rev-vdW-DF2": 323.0, "r²SCAN+rVV10": 323.0, "optB88-vdW": 323.0, "RPBE": 323.0}, {"member": "Cu(hfac)(vtms)", "note": "Perhaps lower in rev-vdW-DF2, r²SCAN+rVV10, optB88-vdW and RPBE. As the precursor lands, a ligand already lets go of much of its hold on the metal, so its binding includes that, and its first barriers aren't those of the whole molecule. Whether a search finds such a form is partly chance, and can make similar precursors' binding differ by over 2 eV. The precursor's carbon has no sink in the model's main runs, so any that stays shuts the face, and limits the growth by assumption. A lack of deposition by the precursor alone, or a window's upper end, is therefore no sign that it's stable. In the other limit, if its carbon can also become graphite with no barrier, which may be too easy, the precursor alone still stops up to 650 °C in rev-vdW-DF2. Other residues, or fragments that don't reach bare C, can still shut the face, so that is no sign of stability either. Near or below the simulated amounts of F*, DFT's layers rebuild the face or react, so their saturation is unsure, and a real face may go on reacting.", "rev-vdW-DF2": 323.0, "r²SCAN+rVV10": 323.0, "optB88-vdW": 323.0, "RPBE": 323.0}, {"member": "Cu(hfac)2", "note": "Perhaps lower in rev-vdW-DF2, r²SCAN+rVV10, optB88-vdW and RPBE. As the precursor lands, a ligand already lets go of much of its hold on the metal, so its binding includes that, and its first barriers aren't those of the whole molecule. Whether a search finds such a form is partly chance, and can make similar precursors' binding differ by over 2 eV. The precursor's carbon has no sink in the model's main runs, so any that stays shuts the face, and limits the growth by assumption. A lack of deposition by the precursor alone, or a window's upper end, is therefore no sign that it's stable. In the other limit, if its carbon can also become graphite with no barrier, which may be too easy, the precursor alone still stops up to 650 °C in rev-vdW-DF2. Other residues, or fragments that don't reach bare C, can still shut the face, so that is no sign of stability either. Near or below the simulated amounts of F*, DFT's layers rebuild the face or react, so their saturation is unsure, and a real face may go on reacting.", "rev-vdW-DF2": 323.0, "r²SCAN+rVV10": 323.0, "optB88-vdW": 323.0, "RPBE": 323.0}, {"member": "[Cu(Me-amd)]2", "note": "None up to 923 K in RPBE. With shared crowding, 498 K. Any metal from the precursor by itself grows at this compound face's rates, though it would soon cover the face, so such growth may be false. As the precursor lands, a ligand already lets go of much of its hold on the metal, so its binding includes that, and its first barriers aren't those of the whole molecule. Whether a search finds such a form is partly chance, and can make similar precursors' binding differ by over 2 eV. The precursor's carbon has no sink in the model's main runs, so any that stays shuts the face, and limits the growth by assumption. A lack of deposition by the precursor alone, or a window's upper end, is therefore no sign that it's stable. In the other limit, if its carbon can also become graphite with no barrier, which may be too easy, the precursor alone first goes on depositing at 225 °C in rev-vdW-DF2. Only bare C atoms and chains become graphite, so any other fragments can jam the face, and delay that by over 100 K. Near or below the simulated amounts of CH3*, DFT's layers rebuild the face or react, so their saturation is unsure, and a real face may go on reacting.", "rev-vdW-DF2": 523.0, "r²SCAN+rVV10": 573.0, "optB88-vdW": 498.0}, {"member": "[Cu(iPr-amd)]2", "note": "Any metal from the precursor by itself grows at this compound face's rates, though it would soon cover the face, so such growth may be false. As the precursor lands, a ligand already lets go of much of its hold on the metal, so its binding includes that, and its first barriers aren't those of the whole molecule. Whether a search finds such a form is partly chance, and can make similar precursors' binding differ by over 2 eV. The precursor's carbon has no sink in the model's main runs, so any that stays shuts the face, and limits the growth by assumption. A lack of deposition by the precursor alone, or a window's upper end, is therefore no sign that it's stable. In the other limit, if its carbon can also become graphite with no barrier, which may be too easy, the precursor alone first goes on depositing at 525 °C in rev-vdW-DF2. Only bare C atoms and chains become graphite, so any other fragments can jam the face, and delay that by over 100 K. Near or below the simulated amounts of CH3*, DFT's layers rebuild the face or react, so their saturation is unsure, and a real face may go on reacting.", "rev-vdW-DF2": 373.0, "r²SCAN+rVV10": 373.0, "optB88-vdW": 348.0, "RPBE": 498.0}], "agreement": {"margin": 25.0, "all methods but RPBE": {"on_each_member's_sign": {"agree": 9, "disagree": 0}, "on_each_pair's_order": {"agree": 20, "disagree": 0, "too_close_to_tell": 16}}, "all methods": {"on_each_member's_sign": {"agree": 9, "disagree": 0}, "on_each_pair's_order": {"agree": 19, "disagree": 1, "too_close_to_tell": 16}}, "r²SCAN+rVV10 against rev-vdW-DF2": {"on_each_member's_sign": {"agree": 9, "disagree": 0}, "on_each_pair's_order": {"agree": 25, "disagree": 0, "too_close_to_tell": 11}, "mean_difference": 8.33, "mean_absolute_difference_as_percent_of_the_mean_size": 2.2, "mean_absolute_difference_in_changes_between_members_as_percent_of_their_mean_size": 16.2}, "optB88-vdW against rev-vdW-DF2": {"on_each_member's_sign": {"agree": 9, "disagree": 0}, "on_each_pair's_order": {"agree": 20, "disagree": 0, "too_close_to_tell": 16}, "mean_difference": -5.56, "mean_absolute_difference_as_percent_of_the_mean_size": 1.4, "mean_absolute_difference_in_changes_between_members_as_percent_of_their_mean_size": 10.3}, "RPBE against rev-vdW-DF2": {"on_each_member's_sign": {"agree": 7, "disagree": 0}, "on_each_pair's_order": {"agree": 10, "disagree": 1, "too_close_to_tell": 10}, "mean_difference": 17.9, "mean_absolute_difference_as_percent_of_the_mean_size": 5.1, "mean_absolute_difference_in_changes_between_members_as_percent_of_their_mean_size": 78.9}}}, {"quantity": "the lowest temperature at which the precursor by itself goes on depositing if its carbon can also become graphite with no barrier, in K", "methods_and_checks": ["Our own mean-field simulations of thermal ALD on one face of the film, every 25 °C from 50 to 650 °C, with rate constants from plane-wave DFT: rev-vdW-DF2's structures and vibrations, and each functional's single points. Doses are 10 Pa of the precursor for 2 s and 100 Pa of each co-reactant for 10 s. optB88-vdW is close kin to rev-vdW-DF2, and RPBE has no dispersion, which can give a molecule a false barrier to landing. The model has only the film's own surface and buries free carbon only where a quantity says so, so it can miss the decomposition that ends a real window. It assumes that by-products never return, so that an uphill cycle can run, that a dose of Si or B limits itself, and that just one layer of a compound film can react in a cycle, and mixes freely. It also assumes that H and a co-reactant's own species don't crowd the precursor's, though in DFT's layers they do. Many windows rest on that, so a note gives rev-vdW-DF2's value with shared crowding where it differs. Each cycle has its own list of steps, whose choice can change a carbon-bearing precursor's growth hundreds of times, and decide whether there is any. A full layer can jam, since a step's products need their whole size in it, which can give a false lack of growth. Growth can be very sensitive to those sizes: making one residue 7% smaller cut one cycle's a hundredfold, and giving fragments that differ only in H their own sizes, in place of one, moved some onsets by over 200 K, in several functionals alike. Growth counts as the film's where it's near its composition, the precursor doesn't go on depositing with its residues, and no one foreign solid stays favoured, with over one atom a nm² of its foreign elements on the face, through all the doses (in unlimited growth, the precursor's) of the last cycle, or of most of the last ones where they swing. One usually is after some dose, so a real film may be impure. Growth doesn't count as self-limited where a longer dose of the precursor, or of a co-reactant with Al or Zn, was found to raise the deposit steeply, to several layers. All four functionals put every checked deposition from a halide, a carbonyl or RuO4 too far uphill, by about half of its enthalpy's mean size, so a lack of growth, or etching, may be false even where they agree. This model missed our pass mark against published processes (70% of each outcome right, and temperatures within 50 K, better than guessing their median and 75% in order). So did an earlier version, whose cases guided its changes. It ran at its own doses, on flat faces, and is fitted to no case, but wasn't built blind to any. Growth counted, self-limited or not, at any temperature that the paper tried, unless one foreign solid stayed favoured. The figures are rev-vdW-DF2's. Its new cases are too few for a pass. Of 6 processes that grew the metal, it grew it in 3, but all of those are just old cases with one more dose. In 6 that grew an oxide or a nitride, it grew no metal, but nothing else either. For 7 precursors, its temperatures of decomposition were a mean 219 K from the published ones (42% of the absolute temperature; +162 K with its sign), or 120 K (23%; +40 K) if their carbon can become graphite, against 85 K for guessing their median. Many of the published ones are only upper bounds, and one is disputed. On the old cases, which are no test of the changes, it grew the metal in 19 of the 24 that did (RPBE in 4, and rev-vdW-DF2 in 2 if every adsorbate crowds every other), and wrongly in 3 of the 11 that didn't. It was off by 78 K (16%; +58 K) in 18 lowest reported temperatures of growth, against 47 K for guessing, and by 267 K (50%; +255 K) in 8 of decomposition, or 126 K (24%; +37 K) with graphite, against 86 K. Temperatures outside 50 to 650 °C count as those ends, and without graphite 9 of the 15 precursors didn't decompose below 650 °C. Most of the processes that grew the metal burn the ligands of Ru, Rh or Ir, and none confirms the model's growth from a chloride, or of a silicide or an aluminide. The model also missed our pass mark on published processes for Co, Cu, Ni, Pt, W and four nitrides, with no silicide or aluminide among them. They were listed beforehand, but the model was then changed after runs on closely related cycles, and a few weren't calculated. In rev-vdW-DF2 it grew the metal in 13 of 15 that did (7 if every adsorbate crowds every other, and 4 in RPBE), though two of those were only a Cu precursor's own decomposition. The count stayed at 13 until more of nitrogen's steps were added, which made it 14, but that came after these results had been seen, so the gain is no test. It grew the metal in just 2 of 12 more that had been set aside as poorer tests. It grew a conducting nitride in 2 of 10 that did, and only from 450 °C. Of 28 that gave an oxide, another nitride or nothing, it wrongly grew the conductor in 11 (4 with that crowding), and nothing in 14. With O₂ or O₃ as the only co-reactant, all 12 processes of Co, Cu, Ni and W really gave oxides, but it gave the metal in 7. It was off by a mean 122 K (23% of the absolute temperature; +89 K with its sign) in 11 lowest reported temperatures of growth, most of all on the nitrides, against 79 K for guessing their median. In 11 temperatures of decomposition, many only bounds and none on Cu or Ni, it was off by 264 K (51%; +264 K), or 135 K (26%; +84 K) with graphite, against 66 K. Those figures count as 650 °C the 2 that didn't grow below that, and the 7 that didn't decompose (1 with graphite)."], "members": [{"member": "Cu(P(CH3)3)(acac)", "note": "No temperature can be given in rev-vdW-DF2, r²SCAN+rVV10, optB88-vdW and RPBE. Any metal from the precursor by itself grows at this compound face's rates, though it would soon cover the face, so such growth may be false. The precursor's carbon has no sink in the model's main runs, so any that stays shuts the face, and limits the growth by assumption. A lack of deposition by the precursor alone, or a window's upper end, is therefore no sign that it's stable. In the other limit, if its carbon can also become graphite with no barrier, which may be too easy, the precursor alone still stops up to 650 °C in rev-vdW-DF2. Other residues, or fragments that don't reach bare C, can still shut the face, so that is no sign of stability either. Near or below the simulated amounts of O*, DFT's layers rebuild the face or react, so their saturation is unsure, and a real face may go on reacting."}, {"member": "Cu(P(CH3)3)Cp", "note": "With shared crowding, 773 K. As the precursor lands, a ligand already lets go of much of its hold on the metal, so its binding includes that, and its first barriers aren't those of the whole molecule. Whether a search finds such a form is partly chance, and can make similar precursors' binding differ by over 2 eV. The precursor's carbon has no sink in the model's main runs, so any that stays shuts the face, and limits the growth by assumption. A lack of deposition by the precursor alone, or a window's upper end, is therefore no sign that it's stable. In the other limit, if its carbon can also become graphite with no barrier, which may be too easy, the precursor alone first goes on depositing at 475 °C in rev-vdW-DF2. Only bare C atoms and chains become graphite, so any other fragments can jam the face, and delay that by over 100 K. Near or below the simulated amounts of CH3*, DFT's layers rebuild the face or react, so their saturation is unsure, and a real face may go on reacting.", "rev-vdW-DF2": 748.0, "r²SCAN+rVV10": 773.0, "optB88-vdW": 748.0, "RPBE": 798.0}, {"member": "Cu(acac)2", "note": "No temperature can be given in rev-vdW-DF2, r²SCAN+rVV10, optB88-vdW and RPBE. Any metal from the precursor by itself grows at this compound face's rates, though it would soon cover the face, so such growth may be false. As the precursor lands, a ligand already lets go of much of its hold on the metal, so its binding includes that, and its first barriers aren't those of the whole molecule. Whether a search finds such a form is partly chance, and can make similar precursors' binding differ by over 2 eV. The precursor's carbon has no sink in the model's main runs, so any that stays shuts the face, and limits the growth by assumption. A lack of deposition by the precursor alone, or a window's upper end, is therefore no sign that it's stable. In the other limit, if its carbon can also become graphite with no barrier, which may be too easy, the precursor alone still stops up to 650 °C in rev-vdW-DF2. Other residues, or fragments that don't reach bare C, can still shut the face, so that is no sign of stability either. Near or below the simulated amounts of O*, DFT's layers rebuild the face or react, so their saturation is unsure, and a real face may go on reacting."}, {"member": "Cu(dmap)2", "note": "With shared crowding, 548 K. Any metal from the precursor by itself grows at this compound face's rates, though it would soon cover the face, so such growth may be false. As the precursor lands, a ligand already lets go of much of its hold on the metal, so its binding includes that, and its first barriers aren't those of the whole molecule. Whether a search finds such a form is partly chance, and can make similar precursors' binding differ by over 2 eV. The precursor's carbon has no sink in the model's main runs, so any that stays shuts the face, and limits the growth by assumption. A lack of deposition by the precursor alone, or a window's upper end, is therefore no sign that it's stable. In the other limit, if its carbon can also become graphite with no barrier, which may be too easy, the precursor alone first goes on depositing at 175 °C in rev-vdW-DF2. Only bare C atoms and chains become graphite, so any other fragments can jam the face, and delay that by over 100 K. Near or below the simulated amounts of O*, DFT's layers rebuild the face or react, so their saturation is unsure, and a real face may go on reacting.", "rev-vdW-DF2": 448.0, "r²SCAN+rVV10": 473.0, "optB88-vdW": 473.0, "RPBE": 473.0}, {"member": "Cu(hfac)(cod)", "note": "No temperature can be given in rev-vdW-DF2, r²SCAN+rVV10, optB88-vdW and RPBE. As the precursor lands, a ligand already lets go of much of its hold on the metal, so its binding includes that, and its first barriers aren't those of the whole molecule. Whether a search finds such a form is partly chance, and can make similar precursors' binding differ by over 2 eV. The precursor's carbon has no sink in the model's main runs, so any that stays shuts the face, and limits the growth by assumption. A lack of deposition by the precursor alone, or a window's upper end, is therefore no sign that it's stable. In the other limit, if its carbon can also become graphite with no barrier, which may be too easy, the precursor alone still stops up to 650 °C in rev-vdW-DF2. Other residues, or fragments that don't reach bare C, can still shut the face, so that is no sign of stability either. Near or below the simulated amounts of F*, DFT's layers rebuild the face or react, so their saturation is unsure, and a real face may go on reacting."}, {"member": "Cu(hfac)(vtms)", "note": "No temperature can be given in rev-vdW-DF2, r²SCAN+rVV10, optB88-vdW and RPBE. As the precursor lands, a ligand already lets go of much of its hold on the metal, so its binding includes that, and its first barriers aren't those of the whole molecule. Whether a search finds such a form is partly chance, and can make similar precursors' binding differ by over 2 eV. The precursor's carbon has no sink in the model's main runs, so any that stays shuts the face, and limits the growth by assumption. A lack of deposition by the precursor alone, or a window's upper end, is therefore no sign that it's stable. In the other limit, if its carbon can also become graphite with no barrier, which may be too easy, the precursor alone still stops up to 650 °C in rev-vdW-DF2. Other residues, or fragments that don't reach bare C, can still shut the face, so that is no sign of stability either. Near or below the simulated amounts of F*, DFT's layers rebuild the face or react, so their saturation is unsure, and a real face may go on reacting."}, {"member": "Cu(hfac)2", "note": "No temperature can be given in rev-vdW-DF2, r²SCAN+rVV10, optB88-vdW and RPBE. As the precursor lands, a ligand already lets go of much of its hold on the metal, so its binding includes that, and its first barriers aren't those of the whole molecule. Whether a search finds such a form is partly chance, and can make similar precursors' binding differ by over 2 eV. The precursor's carbon has no sink in the model's main runs, so any that stays shuts the face, and limits the growth by assumption. A lack of deposition by the precursor alone, or a window's upper end, is therefore no sign that it's stable. In the other limit, if its carbon can also become graphite with no barrier, which may be too easy, the precursor alone still stops up to 650 °C in rev-vdW-DF2. Other residues, or fragments that don't reach bare C, can still shut the face, so that is no sign of stability either. Near or below the simulated amounts of F*, DFT's layers rebuild the face or react, so their saturation is unsure, and a real face may go on reacting."}, {"member": "[Cu(Me-amd)]2", "note": "Any metal from the precursor by itself grows at this compound face's rates, though it would soon cover the face, so such growth may be false. As the precursor lands, a ligand already lets go of much of its hold on the metal, so its binding includes that, and its first barriers aren't those of the whole molecule. Whether a search finds such a form is partly chance, and can make similar precursors' binding differ by over 2 eV. The precursor's carbon has no sink in the model's main runs, so any that stays shuts the face, and limits the growth by assumption. A lack of deposition by the precursor alone, or a window's upper end, is therefore no sign that it's stable. In the other limit, if its carbon can also become graphite with no barrier, which may be too easy, the precursor alone first goes on depositing at 225 °C in rev-vdW-DF2. Only bare C atoms and chains become graphite, so any other fragments can jam the face, and delay that by over 100 K. Near or below the simulated amounts of CH3*, DFT's layers rebuild the face or react, so their saturation is unsure, and a real face may go on reacting.", "rev-vdW-DF2": 498.0, "r²SCAN+rVV10": 548.0, "optB88-vdW": 498.0, "RPBE": 523.0}, {"member": "[Cu(iPr-amd)]2", "note": "With shared crowding, 823 K. Any metal from the precursor by itself grows at this compound face's rates, though it would soon cover the face, so such growth may be false. As the precursor lands, a ligand already lets go of much of its hold on the metal, so its binding includes that, and its first barriers aren't those of the whole molecule. Whether a search finds such a form is partly chance, and can make similar precursors' binding differ by over 2 eV. The precursor's carbon has no sink in the model's main runs, so any that stays shuts the face, and limits the growth by assumption. A lack of deposition by the precursor alone, or a window's upper end, is therefore no sign that it's stable. In the other limit, if its carbon can also become graphite with no barrier, which may be too easy, the precursor alone first goes on depositing at 525 °C in rev-vdW-DF2. Only bare C atoms and chains become graphite, so any other fragments can jam the face, and delay that by over 100 K. Near or below the simulated amounts of CH3*, DFT's layers rebuild the face or react, so their saturation is unsure, and a real face may go on reacting.", "rev-vdW-DF2": 798.0, "r²SCAN+rVV10": 823.0, "optB88-vdW": 773.0, "RPBE": 723.0}], "agreement": {"margin": 25.0, "all methods but RPBE": {"on_each_member's_sign": {"agree": 4, "disagree": 0}, "on_each_pair's_order": {"agree": 4, "disagree": 0, "too_close_to_tell": 2}}, "all methods": {"on_each_member's_sign": {"agree": 4, "disagree": 0}, "on_each_pair's_order": {"agree": 4, "disagree": 1, "too_close_to_tell": 1}}, "r²SCAN+rVV10 against rev-vdW-DF2": {"on_each_member's_sign": {"agree": 4, "disagree": 0}, "on_each_pair's_order": {"agree": 6, "disagree": 0}, "mean_difference": 31.2, "mean_absolute_difference_as_percent_of_the_mean_size": 5.0, "mean_absolute_difference_in_changes_between_members_as_percent_of_their_mean_size": 5.8}, "optB88-vdW against rev-vdW-DF2": {"on_each_member's_sign": {"agree": 4, "disagree": 0}, "on_each_pair's_order": {"agree": 4, "disagree": 0, "too_close_to_tell": 2}, "mean_difference": 0.0, "mean_absolute_difference_as_percent_of_the_mean_size": 2.0, "mean_absolute_difference_in_changes_between_members_as_percent_of_their_mean_size": 11.5}, "RPBE against rev-vdW-DF2": {"on_each_member's_sign": {"agree": 4, "disagree": 0}, "on_each_pair's_order": {"agree": 5, "disagree": 1}, "mean_difference": 6.25, "mean_absolute_difference_as_percent_of_the_mean_size": 7.0, "mean_absolute_difference_in_changes_between_members_as_percent_of_their_mean_size": 28.8}}}, {"quantity": "the width of the film's window of self-limited growth up to 400 °C, in K (25 for each temperature in it)", "methods_and_checks": ["Our own mean-field simulations of thermal ALD on one face of the film, every 25 °C from 50 to 650 °C, with rate constants from plane-wave DFT: rev-vdW-DF2's structures and vibrations, and each functional's single points. Doses are 10 Pa of the precursor for 2 s and 100 Pa of each co-reactant for 10 s. optB88-vdW is close kin to rev-vdW-DF2, and RPBE has no dispersion, which can give a molecule a false barrier to landing. The model has only the film's own surface and buries free carbon only where a quantity says so, so it can miss the decomposition that ends a real window. It assumes that by-products never return, so that an uphill cycle can run, that a dose of Si or B limits itself, and that just one layer of a compound film can react in a cycle, and mixes freely. It also assumes that H and a co-reactant's own species don't crowd the precursor's, though in DFT's layers they do. Many windows rest on that, so a note gives rev-vdW-DF2's value with shared crowding where it differs. Each cycle has its own list of steps, whose choice can change a carbon-bearing precursor's growth hundreds of times, and decide whether there is any. A full layer can jam, since a step's products need their whole size in it, which can give a false lack of growth. Growth can be very sensitive to those sizes: making one residue 7% smaller cut one cycle's a hundredfold, and giving fragments that differ only in H their own sizes, in place of one, moved some onsets by over 200 K, in several functionals alike. Growth counts as the film's where it's near its composition, the precursor doesn't go on depositing with its residues, and no one foreign solid stays favoured, with over one atom a nm² of its foreign elements on the face, through all the doses (in unlimited growth, the precursor's) of the last cycle, or of most of the last ones where they swing. One usually is after some dose, so a real film may be impure. Growth doesn't count as self-limited where a longer dose of the precursor, or of a co-reactant with Al or Zn, was found to raise the deposit steeply, to several layers. All four functionals put every checked deposition from a halide, a carbonyl or RuO4 too far uphill, by about half of its enthalpy's mean size, so a lack of growth, or etching, may be false even where they agree. This model missed our pass mark against published processes (70% of each outcome right, and temperatures within 50 K, better than guessing their median and 75% in order). So did an earlier version, whose cases guided its changes. It ran at its own doses, on flat faces, and is fitted to no case, but wasn't built blind to any. Growth counted, self-limited or not, at any temperature that the paper tried, unless one foreign solid stayed favoured. The figures are rev-vdW-DF2's. Its new cases are too few for a pass. Of 6 processes that grew the metal, it grew it in 3, but all of those are just old cases with one more dose. In 6 that grew an oxide or a nitride, it grew no metal, but nothing else either. For 7 precursors, its temperatures of decomposition were a mean 219 K from the published ones (42% of the absolute temperature; +162 K with its sign), or 120 K (23%; +40 K) if their carbon can become graphite, against 85 K for guessing their median. Many of the published ones are only upper bounds, and one is disputed. On the old cases, which are no test of the changes, it grew the metal in 19 of the 24 that did (RPBE in 4, and rev-vdW-DF2 in 2 if every adsorbate crowds every other), and wrongly in 3 of the 11 that didn't. It was off by 78 K (16%; +58 K) in 18 lowest reported temperatures of growth, against 47 K for guessing, and by 267 K (50%; +255 K) in 8 of decomposition, or 126 K (24%; +37 K) with graphite, against 86 K. Temperatures outside 50 to 650 °C count as those ends, and without graphite 9 of the 15 precursors didn't decompose below 650 °C. Most of the processes that grew the metal burn the ligands of Ru, Rh or Ir, and none confirms the model's growth from a chloride, or of a silicide or an aluminide. The model also missed our pass mark on published processes for Co, Cu, Ni, Pt, W and four nitrides, with no silicide or aluminide among them. They were listed beforehand, but the model was then changed after runs on closely related cycles, and a few weren't calculated. In rev-vdW-DF2 it grew the metal in 13 of 15 that did (7 if every adsorbate crowds every other, and 4 in RPBE), though two of those were only a Cu precursor's own decomposition. The count stayed at 13 until more of nitrogen's steps were added, which made it 14, but that came after these results had been seen, so the gain is no test. It grew the metal in just 2 of 12 more that had been set aside as poorer tests. It grew a conducting nitride in 2 of 10 that did, and only from 450 °C. Of 28 that gave an oxide, another nitride or nothing, it wrongly grew the conductor in 11 (4 with that crowding), and nothing in 14. With O₂ or O₃ as the only co-reactant, all 12 processes of Co, Cu, Ni and W really gave oxides, but it gave the metal in 7. It was off by a mean 122 K (23% of the absolute temperature; +89 K with its sign) in 11 lowest reported temperatures of growth, most of all on the nitrides, against 79 K for guessing their median. In 11 temperatures of decomposition, many only bounds and none on Cu or Ni, it was off by 264 K (51%; +264 K), or 135 K (26%; +84 K) with graphite, against 66 K. Those figures count as 650 °C the 2 that didn't grow below that, and the 7 that didn't decompose (1 with graphite)."], "members": [{"member": "Cu(P(CH3)3)(acac)", "note": "Any metal from the precursor by itself grows at this compound face's rates, though it would soon cover the face, so such growth may be false. The precursor's carbon has no sink in the model's main runs, so any that stays shuts the face, and limits the growth by assumption. A lack of deposition by the precursor alone, or a window's upper end, is therefore no sign that it's stable. In the other limit, if its carbon can also become graphite with no barrier, which may be too easy, the precursor alone still stops up to 650 °C in rev-vdW-DF2. Other residues, or fragments that don't reach bare C, can still shut the face, so that is no sign of stability either. Near or below the simulated amounts of O*, DFT's layers rebuild the face or react, so their saturation is unsure, and a real face may go on reacting.", "rev-vdW-DF2": 0.0, "r²SCAN+rVV10": 0.0, "optB88-vdW": 0.0, "RPBE": 0.0}, {"member": "Cu(P(CH3)3)Cp", "note": "As the precursor lands, a ligand already lets go of much of its hold on the metal, so its binding includes that, and its first barriers aren't those of the whole molecule. Whether a search finds such a form is partly chance, and can make similar precursors' binding differ by over 2 eV. The precursor's carbon has no sink in the model's main runs, so any that stays shuts the face, and limits the growth by assumption. A lack of deposition by the precursor alone, or a window's upper end, is therefore no sign that it's stable. In the other limit, if its carbon can also become graphite with no barrier, which may be too easy, the precursor alone first goes on depositing at 475 °C in rev-vdW-DF2. Only bare C atoms and chains become graphite, so any other fragments can jam the face, and delay that by over 100 K. Near or below the simulated amounts of CH3*, DFT's layers rebuild the face or react, so their saturation is unsure, and a real face may go on reacting.", "rev-vdW-DF2": 0.0, "r²SCAN+rVV10": 0.0, "optB88-vdW": 0.0, "RPBE": 0.0}, {"member": "Cu(acac)2", "note": "Any metal from the precursor by itself grows at this compound face's rates, though it would soon cover the face, so such growth may be false. As the precursor lands, a ligand already lets go of much of its hold on the metal, so its binding includes that, and its first barriers aren't those of the whole molecule. Whether a search finds such a form is partly chance, and can make similar precursors' binding differ by over 2 eV. The precursor's carbon has no sink in the model's main runs, so any that stays shuts the face, and limits the growth by assumption. A lack of deposition by the precursor alone, or a window's upper end, is therefore no sign that it's stable. In the other limit, if its carbon can also become graphite with no barrier, which may be too easy, the precursor alone still stops up to 650 °C in rev-vdW-DF2. Other residues, or fragments that don't reach bare C, can still shut the face, so that is no sign of stability either. At 375 to 400 °C in rev-vdW-DF2; 300 to 325 and 400 °C in r²SCAN+rVV10; 400 °C in optB88-vdW the cycles don't settle, but swing, and their mean is given. Such swings need the model's uniform layer, and may not be real. Near or below the simulated amounts of O*, DFT's layers rebuild the face or react, so their saturation is unsure, and a real face may go on reacting.", "rev-vdW-DF2": 0.0, "r²SCAN+rVV10": 0.0, "optB88-vdW": 0.0, "RPBE": 0.0}, {"member": "Cu(dmap)2", "note": "Any metal from the precursor by itself grows at this compound face's rates, though it would soon cover the face, so such growth may be false. As the precursor lands, a ligand already lets go of much of its hold on the metal, so its binding includes that, and its first barriers aren't those of the whole molecule. Whether a search finds such a form is partly chance, and can make similar precursors' binding differ by over 2 eV. The precursor's carbon has no sink in the model's main runs, so any that stays shuts the face, and limits the growth by assumption. A lack of deposition by the precursor alone, or a window's upper end, is therefore no sign that it's stable. In the other limit, if its carbon can also become graphite with no barrier, which may be too easy, the precursor alone first goes on depositing at 175 °C in rev-vdW-DF2. Only bare C atoms and chains become graphite, so any other fragments can jam the face, and delay that by over 100 K. At 150 °C in RPBE, where no growth is given, Cu starts to deposit within 200 more cycles, though perhaps not as the pure film. A functional was run so long at one temperature at most, so growth may start late at others too. In rev-vdW-DF2 at 350 to 400 °C a dose converts or removes nearly all of the main solid in the one layer within reach, so with a deeper reach it might go on. Near or below the simulated amounts of O*, DFT's layers rebuild the face or react, so their saturation is unsure, and a real face may go on reacting.", "rev-vdW-DF2": 0.0, "r²SCAN+rVV10": 0.0, "optB88-vdW": 0.0, "RPBE": 0.0}, {"member": "Cu(hfac)(cod)", "note": "As the precursor lands, a ligand already lets go of much of its hold on the metal, so its binding includes that, and its first barriers aren't those of the whole molecule. Whether a search finds such a form is partly chance, and can make similar precursors' binding differ by over 2 eV. The precursor's carbon has no sink in the model's main runs, so any that stays shuts the face, and limits the growth by assumption. A lack of deposition by the precursor alone, or a window's upper end, is therefore no sign that it's stable. In the other limit, if its carbon can also become graphite with no barrier, which may be too easy, the precursor alone still stops up to 650 °C in rev-vdW-DF2. Other residues, or fragments that don't reach bare C, can still shut the face, so that is no sign of stability either. Near or below the simulated amounts of F*, DFT's layers rebuild the face or react, so their saturation is unsure, and a real face may go on reacting.", "rev-vdW-DF2": 0.0, "r²SCAN+rVV10": 0.0, "optB88-vdW": 0.0, "RPBE": 0.0}, {"member": "Cu(hfac)(vtms)", "note": "As the precursor lands, a ligand already lets go of much of its hold on the metal, so its binding includes that, and its first barriers aren't those of the whole molecule. Whether a search finds such a form is partly chance, and can make similar precursors' binding differ by over 2 eV. The precursor's carbon has no sink in the model's main runs, so any that stays shuts the face, and limits the growth by assumption. A lack of deposition by the precursor alone, or a window's upper end, is therefore no sign that it's stable. In the other limit, if its carbon can also become graphite with no barrier, which may be too easy, the precursor alone still stops up to 650 °C in rev-vdW-DF2. Other residues, or fragments that don't reach bare C, can still shut the face, so that is no sign of stability either. Near or below the simulated amounts of F*, DFT's layers rebuild the face or react, so their saturation is unsure, and a real face may go on reacting.", "rev-vdW-DF2": 0.0, "r²SCAN+rVV10": 0.0, "optB88-vdW": 0.0, "RPBE": 0.0}, {"member": "Cu(hfac)2", "note": "As the precursor lands, a ligand already lets go of much of its hold on the metal, so its binding includes that, and its first barriers aren't those of the whole molecule. Whether a search finds such a form is partly chance, and can make similar precursors' binding differ by over 2 eV. The precursor's carbon has no sink in the model's main runs, so any that stays shuts the face, and limits the growth by assumption. A lack of deposition by the precursor alone, or a window's upper end, is therefore no sign that it's stable. In the other limit, if its carbon can also become graphite with no barrier, which may be too easy, the precursor alone still stops up to 650 °C in rev-vdW-DF2. Other residues, or fragments that don't reach bare C, can still shut the face, so that is no sign of stability either. Near or below the simulated amounts of F*, DFT's layers rebuild the face or react, so their saturation is unsure, and a real face may go on reacting.", "rev-vdW-DF2": 0.0, "r²SCAN+rVV10": 0.0, "optB88-vdW": 0.0, "RPBE": 0.0}, {"member": "[Cu(Me-amd)]2", "note": "Any metal from the precursor by itself grows at this compound face's rates, though it would soon cover the face, so such growth may be false. As the precursor lands, a ligand already lets go of much of its hold on the metal, so its binding includes that, and its first barriers aren't those of the whole molecule. Whether a search finds such a form is partly chance, and can make similar precursors' binding differ by over 2 eV. The precursor's carbon has no sink in the model's main runs, so any that stays shuts the face, and limits the growth by assumption. A lack of deposition by the precursor alone, or a window's upper end, is therefore no sign that it's stable. In the other limit, if its carbon can also become graphite with no barrier, which may be too easy, the precursor alone first goes on depositing at 225 °C in rev-vdW-DF2. Only bare C atoms and chains become graphite, so any other fragments can jam the face, and delay that by over 100 K. Growth counts as self-limited at 250 to 300 °C in rev-vdW-DF2; 250 to 325 °C in optB88-vdW, though it's unlimited at a lower temperature. Only thresholds tell the two apart, so it may still rise in step with the dose. In rev-vdW-DF2 at 300 °C a dose converts or removes nearly all of the main solid in the one layer within reach, so with a deeper reach it might go on. Near or below the simulated amounts of CH3*, DFT's layers rebuild the face or react, so their saturation is unsure, and a real face may go on reacting.", "rev-vdW-DF2": 0.0, "r²SCAN+rVV10": 0.0, "optB88-vdW": 0.0, "RPBE": 0.0}, {"member": "[Cu(iPr-amd)]2", "note": "Any metal from the precursor by itself grows at this compound face's rates, though it would soon cover the face, so such growth may be false. As the precursor lands, a ligand already lets go of much of its hold on the metal, so its binding includes that, and its first barriers aren't those of the whole molecule. Whether a search finds such a form is partly chance, and can make similar precursors' binding differ by over 2 eV. The precursor's carbon has no sink in the model's main runs, so any that stays shuts the face, and limits the growth by assumption. A lack of deposition by the precursor alone, or a window's upper end, is therefore no sign that it's stable. In the other limit, if its carbon can also become graphite with no barrier, which may be too easy, the precursor alone first goes on depositing at 525 °C in rev-vdW-DF2. Only bare C atoms and chains become graphite, so any other fragments can jam the face, and delay that by over 100 K. Near or below the simulated amounts of CH3*, DFT's layers rebuild the face or react, so their saturation is unsure, and a real face may go on reacting.", "rev-vdW-DF2": 0.0, "r²SCAN+rVV10": 0.0, "optB88-vdW": 0.0, "RPBE": 0.0}, {"member": "[CuCl]3", "note": "For this halide the functionals may err downhill. rev-vdW-DF2's enthalpy of 1/4 [CuCl]4(g) → Cu(s) + 1/2 Cl2(g) at 25 °C is 0.72 eV, 28% under ωB97M-V's 1.00 (which uses the metal's measured sublimation), and optB88-vdW's is near it. So their growth, above all by the precursor alone, may be false or begin too cold. Any metal from the precursor by itself grows at this compound face's rates, though it would soon cover the face, so such growth may be false. In rev-vdW-DF2 CuCl's dose is over 10,000 times its vapour pressure at 50 °C, so it would probably just condense there. The model doesn't let it, so any growth there may be false. In rev-vdW-DF2 at 300 to 400 °C a dose converts or removes nearly all of the main solid in the one layer within reach, so with a deeper reach it might go on. Near or below the simulated amounts of CH3*, C* and Cl*, DFT's layers rebuild the face or react, so their saturation is unsure, and a real face may go on reacting.", "rev-vdW-DF2": 0.0, "r²SCAN+rVV10": 0.0, "optB88-vdW": 0.0, "RPBE": 0.0}, {"member": "[CuI]3", "note": "For this halide the functionals may err downhill. rev-vdW-DF2's enthalpy of 1/4 [CuI]4(g) → Cu(s) + 1/2 I2(g) at 25 °C is 0.16 eV, 62% under ωB97M-V's 0.42 (which uses the metal's measured sublimation), and optB88-vdW's is near it. So their growth, above all by the precursor alone, may be false or begin too cold. Any metal from the precursor by itself grows at this compound face's rates, though it would soon cover the face, so such growth may be false. In rev-vdW-DF2 CuI's dose is over 10,000 times its vapour pressure at 50 to 175 °C, so it would probably just condense there. The model doesn't let it, so any growth there may be false. Near or below the simulated amounts of CH3* and C*, DFT's layers rebuild the face or react, so their saturation is unsure, and a real face may go on reacting.", "rev-vdW-DF2": 0.0, "r²SCAN+rVV10": 0.0, "optB88-vdW": 0.0, "RPBE": 0.0}], "agreement": {"margin": 25.0, "all methods but RPBE": {"on_each_member's_sign": {"agree": 0, "disagree": 0, "too_close_to_tell": 11}, "on_each_pair's_order": {"agree": 0, "disagree": 0, "too_close_to_tell": 55}}, "all methods": {"on_each_member's_sign": {"agree": 0, "disagree": 0, "too_close_to_tell": 11}, "on_each_pair's_order": {"agree": 0, "disagree": 0, "too_close_to_tell": 55}}, "r²SCAN+rVV10 against rev-vdW-DF2": {"on_each_member's_sign": {"agree": 0, "disagree": 0, "too_close_to_tell": 11}, "on_each_pair's_order": {"agree": 0, "disagree": 0, "too_close_to_tell": 55}, "mean_difference": 0.0, "mean_absolute_difference_as_percent_of_the_mean_size": null, "mean_absolute_difference_in_changes_between_members_as_percent_of_their_mean_size": null}, "optB88-vdW against rev-vdW-DF2": {"on_each_member's_sign": {"agree": 0, "disagree": 0, "too_close_to_tell": 11}, "on_each_pair's_order": {"agree": 0, "disagree": 0, "too_close_to_tell": 55}, "mean_difference": 0.0, "mean_absolute_difference_as_percent_of_the_mean_size": null, "mean_absolute_difference_in_changes_between_members_as_percent_of_their_mean_size": null}, "RPBE against rev-vdW-DF2": {"on_each_member's_sign": {"agree": 0, "disagree": 0, "too_close_to_tell": 11}, "on_each_pair's_order": {"agree": 0, "disagree": 0, "too_close_to_tell": 55}, "mean_difference": 0.0, "mean_absolute_difference_as_percent_of_the_mean_size": null, "mean_absolute_difference_in_changes_between_members_as_percent_of_their_mean_size": null}}}]}